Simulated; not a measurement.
{"step": "COH* → OH* + C*", "face": "IrSi(011)", "method": "r²SCAN+rVV10 single points in two plane-wave PAW programs, our DFT code and VASP 6.6.1 (at 600 eV, mostly on its GW or hard potentials, with real-space projectors and from a rough start in RPBE), on a saddle and the minima on its two sides, as rev-vdW-DF2 made them from a learned potential's path. They share the slab of 96 atoms, the k-mesh and the smearing. Both values are without spin, so that they can be compared. rev-vdW-DF2 found no moment at the saddle, though r²SCAN may have a lower, magnetic state. The minima needn't be the lowest states of the reactants and products, and a star marks what is adsorbed. This tests the programs, and says nothing of the functional's own error.", "bonded": {"before": "C to 2 Ir", "top": "C to 2 Ir; O to 1 Si", "after": "C to 2 Ir; O to 1 Si"}, "top_above_the_minimum_before_it_eV": {"our DFT code": 1.034, "VASP": 1.034, "difference": "0.000 eV, 0.0% of their mean size"}, "top_above_the_minimum_after_it_eV": {"our DFT code": 1.148, "VASP": 1.148, "difference": "0.000 eV, 0.0% of their mean size"}, "run_times": ["r²SCAN+rVV10 single point on a slab in our DFT code, with a search for lower electronic states, 3 runs (99 atoms): 101 to 212 s each on 16 vCPUs (AMD EPYC, Intel Xeon)."]}